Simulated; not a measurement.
{"series": "Diffusion of Cr in place of Al, with one Al vacancy, along grain boundaries of Al3Sc (L12)", "what_changes": "the boundary", "about": "These values are gathered from the members' own records, and the series may have further members that aren't given here. A pair of members is compared in the methods that have both. The methods disagree on it if two put it in opposite orders, each by more than any stated margin, and it's otherwise too close to tell if one is within that margin. Signs are counted likewise. A percentage is null where the mean size is within the margin. Agreement between methods doesn't show that they're right.", "quantities": [{"quantity": "migration barrier in the easiest direction, in eV", "methods_and_checks": ["r²SCAN forms and saddles in the DFT code, from a learned potential's search, with the other methods as single points on those structures, scaled to their own lattices. They're at 0 K, with one defect in a small periodic cell. Each migration barrier counts from the lowest state in its own cell, so a boundary that binds the mover can have a higher one than the crystal and still carry more. A migration barrier leaves out the cost of forming the defect. Antisites weren't sought beside a guest, while one of the host's own defects stands for any small group that was found with that atom less or more. Too few measurements could be compared to pass or fail our migration barriers in conducting compounds. The mean error of r²SCAN was 1.56 eV for 3 loosely measured activation energies of guests in films of TiN (205% of their size, with all of ours too high). Such measurements disagree widely, and a film may have open gaps between its grains."], "members": [{"member": "Σ5 (210)[001] symmetric tilt boundary", "note": "In PBEsol, no value that counts from the lowest state at the boundary is given. Another form or spin state lies over 0.05 eV below r²SCAN's lowest there, in that method.", "r²SCAN": 1.08, "RPBE": 1.0}, {"member": "Σ3 (112)[1-10] symmetric tilt boundary", "r²SCAN": 1.22, "PBEsol": 1.36, "RPBE": 1.18}, {"member": "Σ5 (310)[001] symmetric tilt boundary", "r²SCAN": 1.91, "PBEsol": 2.03, "RPBE": 1.79}], "agreement": {"margin": 0.05, "RPBE against r²SCAN": {"on_each_member's_sign": {"agree": 3, "disagree": 0}, "on_each_pair's_order": {"agree": 3, "disagree": 0}, "mean_difference": -0.08, "mean_absolute_difference_as_percent_of_the_mean_size": 5.7, "mean_absolute_difference_in_changes_between_members_as_percent_of_their_mean_size": 9.6}, "PBEsol against r²SCAN": {"on_each_member's_sign": {"agree": 2, "disagree": 0}, "on_each_pair's_order": {"agree": 1, "disagree": 0}, "mean_difference": 0.13, "mean_absolute_difference_as_percent_of_the_mean_size": 8.3, "mean_absolute_difference_in_changes_between_members_as_percent_of_their_mean_size": 2.9}}}, {"quantity": "segregation energy of the lowest state, in eV (negative where it's bound)", "methods_and_checks": ["r²SCAN forms and saddles in the DFT code, from a learned potential's search, with the other methods as single points on those structures, scaled to their own lattices. They're at 0 K, with one defect in a small periodic cell. Each migration barrier counts from the lowest state in its own cell, so a boundary that binds the mover can have a higher one than the crystal and still carry more. A migration barrier leaves out the cost of forming the defect. Antisites weren't sought beside a guest, while one of the host's own defects stands for any small group that was found with that atom less or more. Too few measurements could be compared to pass or fail our migration barriers in conducting compounds. The mean error of r²SCAN was 1.56 eV for 3 loosely measured activation energies of guests in films of TiN (205% of their size, with all of ours too high). Such measurements disagree widely, and a film may have open gaps between its grains. "], "members": [{"member": "Σ5 (210)[001] symmetric tilt boundary", "note": "In PBEsol, no value that counts from the lowest state at the boundary is given. Another form or spin state lies over 0.05 eV below r²SCAN's lowest there, in that method.", "r²SCAN": -1.37, "RPBE": -1.26}, {"member": "Σ3 (112)[1-10] symmetric tilt boundary", "r²SCAN": -0.57, "PBEsol": -0.77, "RPBE": -0.5}, {"member": "Σ5 (310)[001] symmetric tilt boundary", "r²SCAN": -2.21, "PBEsol": -2.45, "RPBE": -2.05}], "agreement": {"margin": 0.05, "RPBE against r²SCAN": {"on_each_member's_sign": {"agree": 3, "disagree": 0}, "on_each_pair's_order": {"agree": 3, "disagree": 0}, "mean_difference": 0.113, "mean_absolute_difference_as_percent_of_the_mean_size": 8.2, "mean_absolute_difference_in_changes_between_members_as_percent_of_their_mean_size": 5.5}, "PBEsol against r²SCAN": {"on_each_member's_sign": {"agree": 2, "disagree": 0}, "on_each_pair's_order": {"agree": 1, "disagree": 0}, "mean_difference": -0.22, "mean_absolute_difference_as_percent_of_the_mean_size": 15.8, "mean_absolute_difference_in_changes_between_members_as_percent_of_their_mean_size": 2.4}}}, {"quantity": "migration barrier in the easiest direction less the perfect crystal's, in eV", "methods_and_checks": ["r²SCAN forms and saddles in the DFT code, from a learned potential's search, with the other methods as single points on those structures, scaled to their own lattices. They're at 0 K, with one defect in a small periodic cell. Each migration barrier counts from the lowest state in its own cell, so a boundary that binds the mover can have a higher one than the crystal and still carry more. A migration barrier leaves out the cost of forming the defect. Antisites weren't sought beside a guest, while one of the host's own defects stands for any small group that was found with that atom less or more. Too few measurements could be compared to pass or fail our migration barriers in conducting compounds. The mean error of r²SCAN was 1.56 eV for 3 loosely measured activation energies of guests in films of TiN (205% of their size, with all of ours too high). Such measurements disagree widely, and a film may have open gaps between its grains."], "members": [{"member": "Σ5 (210)[001] symmetric tilt boundary", "note": "In PBEsol, no value that counts from the lowest state at the boundary is given. Another form or spin state lies over 0.05 eV below r²SCAN's lowest there, in that method.", "r²SCAN": -0.13, "RPBE": -0.14}, {"member": "Σ3 (112)[1-10] symmetric tilt boundary", "r²SCAN": 0.01, "PBEsol": 0.08, "RPBE": 0.04}, {"member": "Σ5 (310)[001] symmetric tilt boundary", "r²SCAN": 0.71, "PBEsol": 0.75, "RPBE": 0.65}], "agreement": {"margin": 0.05, "RPBE against r²SCAN": {"on_each_member's_sign": {"agree": 2, "disagree": 0, "too_close_to_tell": 1}, "on_each_pair's_order": {"agree": 3, "disagree": 0}, "mean_difference": -0.0133, "mean_absolute_difference_as_percent_of_the_mean_size": 11.8, "mean_absolute_difference_in_changes_between_members_as_percent_of_their_mean_size": 10.7}, "PBEsol against r²SCAN": {"on_each_member's_sign": {"agree": 1, "disagree": 0, "too_close_to_tell": 1}, "on_each_pair's_order": {"agree": 1, "disagree": 0}, "mean_difference": 0.055, "mean_absolute_difference_as_percent_of_the_mean_size": 15.3, "mean_absolute_difference_in_changes_between_members_as_percent_of_their_mean_size": 4.3}}}, {"quantity": "activation energy of that mover's dilute flux in the easiest direction less the perfect crystal's, in eV (with the segregation energy counted)", "methods_and_checks": ["r²SCAN forms and saddles in the DFT code, from a learned potential's search, with the other methods as single points on those structures, scaled to their own lattices. They're at 0 K, with one defect in a small periodic cell. Each migration barrier counts from the lowest state in its own cell, so a boundary that binds the mover can have a higher one than the crystal and still carry more. A migration barrier leaves out the cost of forming the defect. Antisites weren't sought beside a guest, while one of the host's own defects stands for any small group that was found with that atom less or more. Too few measurements could be compared to pass or fail our migration barriers in conducting compounds. The mean error of r²SCAN was 1.56 eV for 3 loosely measured activation energies of guests in films of TiN (205% of their size, with all of ours too high). Such measurements disagree widely, and a film may have open gaps between its grains. "], "members": [{"member": "Σ5 (210)[001] symmetric tilt boundary", "note": "In PBEsol, no value that counts from the lowest state at the boundary is given. Another form or spin state lies over 0.05 eV below r²SCAN's lowest there, in that method.", "r²SCAN": -1.5, "RPBE": -1.4}, {"member": "Σ3 (112)[1-10] symmetric tilt boundary", "r²SCAN": -0.56, "PBEsol": -0.68, "RPBE": -0.46}, {"member": "Σ5 (310)[001] symmetric tilt boundary", "r²SCAN": -1.5, "PBEsol": -1.7, "RPBE": -1.4}], "agreement": {"margin": 0.05, "RPBE against r²SCAN": {"on_each_member's_sign": {"agree": 3, "disagree": 0}, "on_each_pair's_order": {"agree": 2, "disagree": 0, "too_close_to_tell": 1}, "mean_difference": 0.1, "mean_absolute_difference_as_percent_of_the_mean_size": 8.4, "mean_absolute_difference_in_changes_between_members_as_percent_of_their_mean_size": 0.0}, "PBEsol against r²SCAN": {"on_each_member's_sign": {"agree": 2, "disagree": 0}, "on_each_pair's_order": {"agree": 1, "disagree": 0}, "mean_difference": -0.16, "mean_absolute_difference_as_percent_of_the_mean_size": 15.5, "mean_absolute_difference_in_changes_between_members_as_percent_of_their_mean_size": 8.5}}}]}